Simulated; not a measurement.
{"subject": "Segregation of W to the (11-24)[1-100] symmetric tilt boundary of Ru (hcp)", "series": ["Guests at the (11-24)[1-100] symmetric tilt boundary of Ru (hcp), in which the guest changes", "W at the grain boundaries of Ru (hcp), in which the boundary changes", "W at the (11-24)[1-100] symmetric tilt boundary of hcp metals, in which the host changes"], "method": "Plane-wave PAW r²SCAN in our DFT code, at a cutoff of 450 eV, with no spin–orbit coupling, zero-point energy or entropy. The periodic cell has 120 sites and one guest for every 0.65 nm² of the boundary, 8.3 Å from its images. Its size is fixed, and its second boundary, whose atoms are held, is 12.9 Å away. The learned potential PET-MAD proposed forms at the boundary from 20 starts. r²SCAN relaxed 6 of those forms, mostly the likeliest to be lowest. The perfect crystal, in a cell of 96 sites, was searched likewise. The starts had the guest both on sites and in holes, and an atom that it replaces goes to the perfect crystal. A guest beside a vacancy wasn't tried, and a large one may lie lower there. Relaxations ran to 0.015 eV/Å, looser than the program's default, on 6 k-points with a Gaussian smearing of 0.25 eV. Each energy is a single point on 34 k-points, at a smearing of 0.15 eV, with a search for lower electronic states, extrapolated to no smearing. In those the program solves a few k-points and interpolates to the rest, which isn't its default, and the search's trials take a coarser mesh. The other cells' meshes are about as dense. The other methods are such single points on r²SCAN's lowest structures, scaled to their own volume of Ru: PBEsol (360 eV, lengths × 0.9954) and RPBE (360 eV, lengths × 1.0116). Neighbours are an element's atoms up to 1.25 times as far as its nearest. A segregation energy is a form's energy less that of the guest's lowest form in the perfect crystal, so a negative one means that the boundary binds it. Whether the guest would dissolve or precipitate isn't tested.", "known_errors": "In our tests on 14 cases in metals, twice the area moved the lowest segregation energy by 0.04 eV on average (6% of the mean size, and at most 0.20 eV), and the change in the work of separation by 0.05 eV on average (5% of the mean size, and at most 0.39 eV). Harder searches on other potentials found a form over 0.05 eV lower, in the bulk or at the boundary, in none of 40 random cases, and on the faces in 1 of 40.", "lab_check": "This sort missed its lab check, of segregation energies in metals. Differences between guests' enthalpies in one metal were off by 0.43 eV, or 139% of their measured size. The median of three of our higher-energy boundaries stood for a polycrystal. Ours is the lowest site's energy at 0 K, while a measurement is made hot, and averages over many sites.", "clean_boundary": {"method": "r²SCAN", "crystal": "hcp", "disorientation_deg": 76.47, "energy_J_m2": 1.985, "excess_volume_A": 0.33, "work_of_separation_J_m2": 5.03, "roomiest_hole_radius_A": 2.19, "roomiest_hole_radius_in_the_bulk_A": 1.89, "repeat_in_coincidence_cells": 1, "found_by": "A search of 1,062 trials on interatomic potentials, ranked by the learned PET-MAD, varied the grains' slide, the boundary's number of atoms and its repeat, at the crystal's composition. r²SCAN relaxed the lowest candidates, and this is the lowest of those that ended soundly, or the simplest that ties with it."}, "in_the_perfect_crystal": [{"form": "in place of Ru", "r²SCAN": {"site_without_the_guest": {"neighbours": "12 Ru at a mean 2.67 Å", "Voronoi_volume_A3": 13.5}, "guest_to_neighbours_A": {"Ru": [2.65, 2.65, 2.65, 2.65, 2.65, 2.65, 2.72, 2.72, 2.72, 2.72, 2.72, 2.72]}, "guest_Voronoi_volume_A3": 13.7, "largest_move_of_the_host_A": 0.02, "guest_Bader_charge_e": 0.91}}], "at_the_boundary": [{"form": "in place of Ru, 1.8 Å from the plane", "such_places_per_nm2": 12.4, "r²SCAN": {"site_without_the_guest": {"neighbours": "11 Ru at a mean 2.68 Å", "Voronoi_volume_A3": 14.6}, "guest_to_neighbours_A": {"Ru": [2.61, 2.65, 2.65, 2.65, 2.68, 2.68, 2.72, 2.77, 2.78, 2.8, 2.86]}, "guest_Voronoi_volume_A3": 15.0, "largest_move_of_the_host_A": 0.05, "guest_Bader_charge_e": 0.9, "segregation_energy_eV": -0.1}}, {"form": "in place of Ru, 1.2 Å from the plane", "such_places_per_nm2": 12.4, "r²SCAN": {"site_without_the_guest": {"neighbours": "10 Ru at a mean 2.63 Å", "Voronoi_volume_A3": 14.0}, "guest_to_neighbours_A": {"Ru": [2.36, 2.53, 2.55, 2.61, 2.61, 2.64, 2.7, 2.74, 2.81, 2.85]}, "guest_Voronoi_volume_A3": 14.2, "largest_move_of_the_host_A": 0.04, "guest_Bader_charge_e": 0.88, "segregation_energy_eV": -0.05}}, {"form": "in place of Ru, on the plane (the roomiest site)", "such_places_per_nm2": 6.2, "r²SCAN": {"site_without_the_guest": {"neighbours": "12 Ru at a mean 2.77 Å", "Voronoi_volume_A3": 15.5}, "guest_to_neighbours_A": {"Ru": [2.69, 2.69, 2.74, 2.74, 2.76, 2.76, 2.8, 2.81, 2.81, 2.82, 2.83, 2.83]}, "guest_Voronoi_volume_A3": 15.6, "largest_move_of_the_host_A": 0.02, "guest_Bader_charge_e": 0.83, "segregation_energy_eV": -0.03}}, {"form": "in place of Ru, 3.6 Å from the plane (the tightest site)", "such_places_per_nm2": 12.4, "r²SCAN": {"site_without_the_guest": {"neighbours": "12 Ru at a mean 2.67 Å", "Voronoi_volume_A3": 13.4}, "guest_to_neighbours_A": {"Ru": [2.55, 2.6, 2.62, 2.64, 2.67, 2.68, 2.68, 2.71, 2.71, 2.75, 2.79, 2.8]}, "guest_Voronoi_volume_A3": 13.6, "largest_move_of_the_host_A": 0.04, "guest_Bader_charge_e": 0.92, "segregation_energy_eV": -0.03}}, {"form": "in place of Ru, 2.6 Å from the plane", "such_places_per_nm2": 12.4, "r²SCAN": {"site_without_the_guest": {"neighbours": "12 Ru at a mean 2.68 Å", "Voronoi_volume_A3": 13.6}, "guest_to_neighbours_A": {"Ru": [2.53, 2.59, 2.6, 2.69, 2.7, 2.71, 2.72, 2.73, 2.75, 2.76, 2.77, 2.79]}, "guest_Voronoi_volume_A3": 13.8, "largest_move_of_the_host_A": 0.04, "guest_Bader_charge_e": 0.89, "segregation_energy_eV": -0.01}}, {"form": "on a site of Ru, whose atom it has pushed into a hole, 1.2 Å from the plane", "such_places_per_nm2": 12.4, "r²SCAN": {"site_without_the_guest": {"neighbours": "10 Ru at a mean 2.63 Å", "Voronoi_volume_A3": 14.0}, "guest_to_neighbours_A": {"Ru": [2.46, 2.48, 2.5, 2.5, 2.59, 2.6, 2.67, 2.72, 2.95, 3.04, 3.05]}, "guest_Voronoi_volume_A3": 14.0, "largest_move_of_the_host_but_for_the_pushed_atom_A": 0.33, "guest_Bader_charge_e": 0.89, "segregation_energy_eV": 1.33}}], "lowest_form": {"segregation_energy_eV": {"r²SCAN": -0.1, "PBEsol": -0.13, "RPBE": -0.08}, "agreement": "The methods agree on the sign. In r²SCAN, PBEsol and RPBE the boundary binds the guest. They span 0.05 eV, or 38% of the largest.", "second_code": "On the same structures and the relaxations' k-points, VASP's r²SCAN differs from our DFT code's by +0.008 eV, or 8.0% of the value."}, "cohesion": {"method": "The cell is parted at the weakest cut that was found for the clean boundary (others may be as weak) by 13 Å of vacuum, with a dipole correction, and relaxed. The change in the work of separation is the guest's energy on the faces less that in its lowest form at the boundary (Rice and Wang's measure), so a positive one strengthens it and a negative one embrittles it. This is ideal brittle parting, with no plasticity, and it matters only as far as the guest gathers there. r²SCAN relaxed 3 of the potential's forms on the faces. Some places that would also draw an added Ru atom out of the perfect crystal aren't counted for an added guest.", "lab_check": "This sort passed its lab check, of the sign of a guest's effect on cohesion in metals. Most of those measurements are loose, and the size of the change is unchecked.", "doubts": ["Some of these results are doubtful; see the notes after them."], "with_the_guest_in_its_lowest_form_on_or_just_under_either_face": {"form": "in place of Ru, 1.5 Å beneath the outermost plane of a face", "r²SCAN": {"site_without_the_guest": {"neighbours": "11 Ru at a mean 2.66 Å", "Voronoi_volume_A3": 14.6}, "guest_to_neighbours_A": {"Ru": [2.49, 2.51, 2.6, 2.69, 2.7, 2.7, 2.7, 2.71, 2.72, 2.74, 2.74]}, "guest_Voronoi_volume_A3": 14.5, "largest_move_of_the_host_A": 0.1, "guest_Bader_charge_e": 0.94, "change_in_work_function_eV": -0.02, "segregation_energy_eV": -0.23}, "change_in_work_of_separation_eV_per_guest": {"r²SCAN": -0.13, "PBEsol": -0.13, "RPBE": -0.16}, "at_this_coverage": {"r²SCAN": {"J_m2": -0.03, "percent_of_the_clean_work": -0.6}}, "agreement": "The methods agree on the sign. In r²SCAN, PBEsol and RPBE it lowers the work of separation of the boundary. They span 0.03 eV, or 19% of the largest."}, "with_the_guest_left_where_that_cut_finds_it": "the same form", "notes_on_the_results": {"doubts": ["In r²SCAN, on the faces, the cell without the guest is magnetic, which may be an artefact."]}}, "structure": {"about": "The lowest form at the boundary, relaxed in r²SCAN, in Å, from the guest outwards. The boundary is normal to z.", "cell": [[4.684, -6.886, 0.0], [4.684, 6.886, 0.0], [0.0, 0.0, 25.767]], "atoms": "W 0.00 0.00 0.00; Ru 0.80 -2.44 0.49; Ru 2.37 1.07 0.48; Ru -2.37 1.07 0.49; Ru -0.02 2.07 1.65; Ru 0.75 2.37 -0.98; Ru -1.57 -1.42 1.64; Ru -2.30 -1.07 -0.98; Ru -1.52 1.31 -1.91; Ru 2.37 -1.07 -0.98; Ru 0.77 0.24 -2.69; Ru -0.04 -2.14 -1.90; Ru -0.03 0.03 3.41; Ru -1.54 -3.41 -0.13; Ru 0.76 -2.39 2.81; Ru 3.11 -1.40 1.64; Ru 2.32 1.05 2.81; Ru -1.54 3.47 -0.14; Ru -2.36 1.05 2.81; Ru 3.16 1.31 -1.92; Ru -1.56 -0.81 -3.54; Ru 0.00 2.62 -3.53; Ru 0.77 4.50 0.48; Ru 4.66 0.03 -0.14; Ru 0.74 -4.52 -1.00; Ru -3.90 0.24 -2.70; Ru 3.11 -0.81 -3.54; Ru 2.35 -3.18 -2.70; Ru -2.34 -3.19 -2.70; Ru 0.78 -1.88 -4.36; Ru 0.74 2.37 4.27; Ru -2.33 -1.08 4.26; Ru 2.35 -1.07 4.27; Ru -1.56 -3.42 3.43; Ru -0.02 -4.85 1.66; Ru -1.56 3.48 3.43; Ru -0.04 4.76 -1.93; Ru 2.34 1.57 -4.37; Ru -2.34 1.56 -4.37; Ru -0.01 0.51 -5.23; Ru 0.76 4.50 2.81; Ru 0.00 -4.26 -3.55; Ru -1.54 1.31 5.21; Ru -0.05 -2.13 5.21; Ru 4.65 0.03 3.43; Ru 0.76 0.25 5.98; Ru -1.56 -2.93 -5.23; Ru 3.15 1.31 5.20; Ru 0.74 -4.52 4.26; Ru -2.34 -0.56 -6.05; Ru 2.34 -0.56 -6.05; Ru 0.78 5.00 -4.37; Ru -1.56 3.96 -5.23; Ru 0.77 2.88 -6.05; Ru -0.05 4.75 5.21; Ru -1.58 -0.81 6.83; Ru 0.00 -1.62 -6.90; Ru -3.92 0.25 5.98; Ru 2.33 -3.20 5.98; Ru -2.36 -3.20 5.98; Ru 0.77 -4.00 -6.05; Ru -1.57 1.83 -6.90; Ru -0.01 2.63 6.84; Ru 3.10 -0.81 6.83; Ru 0.81 0.76 -7.68; Ru 3.12 1.83 -6.91; Ru 0.77 -1.88 7.66; Ru -0.01 -4.25 6.84; Ru 2.32 1.56 7.65; Ru -2.36 1.56 7.65; Ru -0.01 -6.37 -5.23; Ru 2.30 -2.68 -7.68; Ru -2.39 -2.68 -7.68; Ru -0.02 0.51 8.52; Ru -3.87 0.76 -7.68; Ru 0.00 5.27 -6.90; Ru -1.60 -0.29 -8.62; Ru -1.57 -2.93 8.52; Ru 3.08 -0.29 -8.62; Ru 0.77 5.00 7.66; Ru 0.02 3.15 -8.62; Ru 0.02 -3.74 -8.62; Ru -1.57 3.96 8.52; Ru 0.79 -1.40 -9.46; Ru 2.34 -0.56 9.34; Ru -2.34 -0.56 9.34; Ru 0.76 2.88 9.34; Ru 2.32 2.04 -9.46; Ru -2.37 2.04 -9.46; Ru -0.01 1.02 -10.08; Ru 0.76 -4.00 9.34; Ru -0.01 -1.61 10.19; Ru -1.57 1.83 10.19; Ru -1.57 -2.42 -10.08; Ru -0.02 -6.37 8.52; Ru 3.11 1.83 10.19; Ru 0.79 5.49 -9.46; Ru 0.81 0.76 10.97; Ru -1.57 4.47 -10.08; Ru -0.01 5.27 10.19; Ru 2.33 0.03 -11.24; Ru -2.36 0.03 -11.24; Ru 2.29 -2.68 10.97; Ru -2.39 -2.68 10.97; Ru -0.01 -5.86 -10.08; Ru -3.87 0.76 10.97; Ru 0.78 -3.41 -11.24; Ru 0.78 3.48 -11.24; Ru -1.60 -0.29 11.91; Ru 3.08 -0.29 11.91; Ru 0.02 3.15 11.91; Ru -0.01 1.02 -12.40; Ru 0.02 -3.74 11.91; Ru -1.57 -2.42 -12.40; Ru 0.79 -1.40 12.75; Ru 2.32 2.04 12.75; Ru -2.37 2.04 12.75; Ru -1.57 4.47 -12.40; Ru -0.01 -5.86 -12.40; Ru 0.79 5.49 12.75"}, "run_times": ["relaxations with the learned potential PET-MAD, which propose the guest's sites, 3 runs (96 to 120 atoms): 89 to 139 s each on 16 vCPUs (AMD EPYC, Intel Xeon).", "r²SCAN relaxation in our DFT code, 12 runs (96 to 121 atoms): 79 to 957 s each on 8 vCPUs (AMD EPYC, Intel Xeon).", "r²SCAN single point, with a search for lower electronic states, in our DFT code, 2 runs (96 atoms): 659 to 1,016 s each on 8 vCPUs (AMD EPYC).", "PBEsol stresses of the perfect crystal, for its lattice, in our DFT code (2 atoms): 13 s on 16 vCPUs (AMD EPYC).", "PBEsol single point, with a search for lower electronic states, in our DFT code, 2 runs (96 atoms): 295 to 507 s each on 8 vCPUs (AMD EPYC).", "RPBE stresses of the perfect crystal, for its lattice, in our DFT code (2 atoms): 13 s on 16 vCPUs (AMD EPYC).", "RPBE single point, with a search for lower electronic states, in our DFT code, 2 runs (96 atoms): 255 to 516 s each on 8 vCPUs (AMD EPYC).", "r²SCAN single point, with a search for lower electronic states, in our DFT code, 4 runs (120 atoms): 40 to 148 s each on one H200.", "r²SCAN single point, with a search for lower electronic states, in our DFT code, 6 runs (120 to 121 atoms): 507 to 1,004 s each on 16 vCPUs (AMD EPYC, Intel Xeon).", "PBEsol single point, with a search for lower electronic states, in our DFT code, 2 runs (120 atoms): 270 to 437 s each on 16 vCPUs (AMD EPYC).", "RPBE single point, with a search for lower electronic states, in our DFT code, 2 runs (120 atoms): 363 to 502 s each on 16 vCPUs (AMD EPYC).", "r²SCAN relaxation in our DFT code, 4 runs (120 atoms): 570 to 2,300 s each on 16 vCPUs (AMD EPYC, Intel Xeon).", "r²SCAN relaxation in our DFT code (120 atoms): 19 s on one H200.", "PBEsol single point, with a search for lower electronic states, in our DFT code, 2 runs (120 atoms): 28 to 29 s each on one H200.", "RPBE single point, with a search for lower electronic states, in our DFT code, 2 runs (120 atoms): 40 to 47 s each on one H200."]}